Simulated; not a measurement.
{"formula": "Ta6PtIn", "space_group": "Pm-3", "property": "plasma frequency and Fermi velocity", "method": {"name": "r²SCAN", "program": "The DFT code and BoltzTraP2 26.3.1", "known_error": "In our tests on 28 metals, its plasma frequencies missed the measured ones by 13% in the median and were mostly too high, most of all in the magnets Fe and FeSn, at 1.7 and 2.6 times the measured."}, "notes": ["BoltzTraP2 interpolated the bands from 226 irreducible k-points. The sums over the Fermi surface are at 300 K, without spin–orbit coupling. The plasma frequency is Drude's, unscreened. All electrons are taken to have one mean free path λ, which isn't calculated. Correlations that make electrons heavier are left out."], "values": {"plasma_frequency_eV": 3.4, "rms_fermi_velocity_1e5_m_per_s": 2.44, "resistivity_times_mean_free_path_1e-16_ohm_m2": 12.4}, "structure": {"cell": {"a": 5.228}, "sites": [["Ta", "6f", 0.2454, 0, 0.5], ["Pt", "1a", 0, 0, 0], ["In", "1b", 0.5, 0.5, 0.5]], "relaxed_in": "r²SCAN", "starting_structure": "a guess, made by putting other elements into a structure that a learned potential had relaxed, and scaling its cell"}, "ground_state": {"method": "r²SCAN", "program": "dft", "energy_above_hull_meV_per_atom": 82, "magnetic_order": "none"}, "notes_on_the_results": {"notes": ["On their own k-mesh, these sums have 1.32 states per eV and atom at the Fermi level."]}, "run_times": {"this_property": ["r²SCAN single point with band energies, 2 runs (8 atoms, 432 k-points): 11 s (bands at 38 k-points) and 15 s (bands at 90 k-points) on 4 vCPUs (AMD EPYC).", "r²SCAN single point with band energies, 3 runs (8 atoms, 432 k-points): from 9 s (bands at 226 k-points) to 14 s (bands at 320 k-points) on 16 vCPUs (AMD EPYC), summing to 36 s.", "BoltzTraP2, band interpolation and Boltzmann transport, 3 runs (8 atoms, 6 bands): from 4 s (38 irreducible k-points) to 5 s (226 irreducible k-points) on 4 vCPUs (AMD EPYC), summing to 13 s.", "Together these used 12 vCPU-minutes."]}}